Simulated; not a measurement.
{"material": "amorphous Si₄₅Al₃₄Y₂₁ oxynitride with 12% N", "family": "silicate, aluminate and oxynitride glasses", "design": {"Al": 34, "Mg": 0, "Sr": 0, "La": 0, "Y": 21, "Sc": 0, "Ta": 0, "Ti": 0, "nitrogen": 12}, "nominal_atomic_percent": {"Si": 17.13, "Al": 12.94, "Y": 7.99, "O": 54.51, "N": 7.43}, "method": "One small cell of this glass, which a learned potential quenched from the melt. r²SCAN in the DFT code relaxed the atoms without spin, in a cell whose volume the potential had set, and HSE06 was run on the result. A gap lies between a cell's highest filled and lowest empty levels at Γ, so tail and defect states count. The formation energy is from the elements' crystals and O₂ and N₂ molecules, with no correction. The quench is many orders of magnitude faster than any real melt's, and the glass has no hydrogen or pores, so a deposited film may be denser or lighter. This composition may crystallise, unmix or lose nitrogen when it is really melted.", "check_against_measurements": "None of these values has been checked against measurements.", "atoms_in_the_cell": {"Al": 10, "N": 6, "O": 43, "Si": 14, "Y": 6}, "shows_crystalline_order": false, "formation_energy_ev_per_atom": -2.91, "r2scan_gap_ev": 3.313, "hse06_gap_ev": 4.18, "relaxation": {"converged": true, "steps": 7, "energy_change_ev": -0.125, "largest_force_left_ev_per_angstrom": 0.032}, "structure_from_the_learned_potential": {"cubic_cell_side_angstrom": 10.072, "positions_angstrom": {"Al": [[1.665, 8.493, 6.569], [7.044, 6.929, 0.039], [5.01, 1.995, 8.522], [4.63, 9.361, 6.693], [1.812, 3.048, 3.341], [0.552, 9.038, 1.663], [7.314, 5.128, 7.581], [9.11, 2.391, 3.247], [6.78, 3.839, 0.173], [5.507, 9.612, 9.859]], "N": [[9.994, 8.772, 7.217], [7.913, 6.763, 6.993], [1.613, 6.653, 6.143], [1.846, 10.008, 2.662], [4.464, 1.282, 2.65], [9.154, 1.316, 6.668]], "O": [[6.913, 0.395, 0.355], [2.042, 9.789, 5.45], [5.713, 3.614, 1.605], [2.835, 2.19, 4.502], [7.682, 9.234, 5.838], [0.305, 3.035, 2.161], [2.703, 5.751, 8.611], [0.503, 2.371, 9.558], [6.061, 4.756, 6.382], [3.575, 4.908, 5.553], [8.365, 7.834, 9.417], [4.702, 0.519, 5.448], [0.87, 4.714, 0.355], [5.589, 7.877, 9.83], [9.394, 0.043, 1.078], [4.274, 8.623, 2.902], [7.596, 7.022, 4.312], [2.969, 3.465, 2.017], [9.8, 9.639, 4.537], [5.227, 3.023, 4.767], [0.147, 6.382, 8.387], [5.19, 0.258, 8.22], [4.179, 3.045, 7.372], [1.365, 4.623, 4.129], [7.405, 8.931, 2.45], [4.069, 2.369, 10.034], [3.531, 6.472, 1.403], [8.471, 3.829, 7.63], [3.897, 9.733, 0.604], [3.169, 8.681, 7.53], [0.512, 1.866, 4.17], [1.454, 7.951, 0.664], [5.163, 6.138, 3.513], [9.712, 7.611, 2.537], [5.542, 7.961, 6.122], [8.489, 3.705, 4.191], [7.467, 6.397, 1.747], [2.641, 6.761, 3.733], [1.286, 4.186, 7.261], [8.441, 3.473, 0.573], [6.505, 2.657, 8.996], [7.837, 1.46, 2.624], [6.747, 5.349, 9.326]], "Si": [[7.885, 0.192, 1.652], [4.045, 7.016, 2.849], [3.544, 9.918, 2.215], [2.309, 5.709, 4.958], [7.113, 7.712, 5.829], [8.085, 7.507, 2.803], [4.722, 3.935, 6.094], [4.331, 2.669, 1.601], [1.185, 0.285, 4.229], [1.412, 5.796, 7.577], [4.331, 1.632, 4.382], [9.183, 9.822, 6.108], [9.101, 7.524, 7.99], [10.043, 3.412, 0.611]], "Y": [[6.605, 4.678, 3.619], [1.33, 6.151, 1.883], [3.283, 7.664, 9.576], [2.38, 3.58, 9.088], [8.53, 1.758, 8.682], [9.757, 3.309, 6.016]]}}, "structure_relaxed_by_dft": {"cubic_cell_side_angstrom": 10.072, "positions_angstrom": {"Al": [[1.674, 8.479, 6.548], [7.062, 6.944, 0.033], [5.036, 1.986, 8.506], [4.633, 9.337, 6.68], [1.818, 3.035, 3.349], [0.513, 9.087, 1.605], [7.334, 5.121, 7.58], [9.111, 2.373, 3.286], [6.772, 3.846, 0.165], [5.487, 9.622, 9.881]], "N": [[10.005, 8.759, 7.18], [7.932, 6.749, 6.979], [1.65, 6.626, 6.161], [1.82, 9.998, 2.635], [4.465, 1.26, 2.638], [9.168, 1.328, 6.665]], "O": [[6.854, 0.448, 0.391], [2.061, 9.738, 5.39], [5.7, 3.605, 1.6], [2.874, 2.21, 4.5], [7.671, 9.24, 5.886], [0.299, 3.012, 2.182], [2.704, 5.739, 8.647], [0.486, 2.407, 9.602], [6.108, 4.712, 6.349], [3.613, 4.883, 5.533], [8.382, 7.833, 9.395], [4.73, 0.506, 5.438], [0.844, 4.746, 0.412], [5.594, 7.891, 9.843], [9.336, 0.096, 1.069], [4.243, 8.621, 2.903], [7.584, 7.042, 4.303], [2.96, 3.43, 1.979], [9.772, 9.645, 4.521], [5.271, 3.0, 4.745], [0.174, 6.373, 8.374], [5.203, 0.248, 8.227], [4.205, 3.024, 7.354], [1.385, 4.611, 4.141], [7.361, 8.935, 2.419], [4.088, 2.337, 10.017], [3.475, 6.504, 1.404], [8.515, 3.843, 7.674], [3.854, 9.712, 0.595], [3.173, 8.676, 7.523], [0.531, 1.857, 4.205], [1.41, 7.984, 0.613], [5.169, 6.131, 3.444], [9.688, 7.679, 2.528], [5.54, 7.928, 6.124], [8.509, 3.721, 4.195], [7.488, 6.402, 1.747], [2.653, 6.746, 3.742], [1.313, 4.151, 7.308], [8.414, 3.495, 0.62], [6.518, 2.686, 8.964], [7.81, 1.453, 2.696], [6.746, 5.361, 9.323]], "Si": [[7.835, 0.223, 1.671], [4.031, 7.018, 2.844], [3.519, 9.911, 2.205], [2.335, 5.691, 4.964], [7.117, 7.716, 5.839], [8.065, 7.536, 2.801], [4.748, 3.902, 6.078], [4.332, 2.644, 1.58], [1.163, 0.257, 4.208], [1.433, 5.76, 7.584], [4.362, 1.62, 4.368], [9.179, 9.831, 6.097], [9.13, 7.511, 7.97], [10.014, 3.438, 0.656]], "Y": [[6.624, 4.691, 3.659], [1.291, 6.225, 1.907], [3.276, 7.672, 9.566], [2.36, 3.599, 9.16], [8.559, 1.763, 8.671], [9.759, 3.322, 6.024]]}}, "run_times": ["a learned potential's quench at 7 K/ps in LAMMPS, 4 melts to a run, 4 runs (402 atoms): 2,727 to 4,651 s each on 4 vCPUs (AMD EPYC, Intel Xeon).", "a learned potential's quench of 6 small cells in LAMMPS (79 atoms): 190 s on 4 vCPUs (AMD EPYC).", "r²SCAN relaxation, 6 runs (79 to 84 atoms): 26 to 62 s each on 16 vCPUs (Intel Xeon).", "r²SCAN single point, 6 runs (79 to 84 atoms): 8 to 13 s each on 16 vCPUs (Intel Xeon).", "HSE06 single point, 6 runs (79 to 84 atoms): 17 to 40 s each on 16 vCPUs (AMD EPYC, Intel Xeon)."]}